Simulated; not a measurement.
{"subject": "Diffusion of the Cu interstitial along the coincidence interface of Al-terminated θ-CuAl2(001) with O-terminated α-quartz SiO2(0001)", "series": ["Interstitials diffusing along the coincidence interface of Al-terminated θ-CuAl2(001) with O-terminated α-quartz SiO2(0001), in which the moving element changes", "Diffusion of the Cu interstitial along interfaces of CuAl2 (θ phase), in which the liner or cap changes"], "method": "Plane-wave PAW r²SCAN, at a cutoff of 540 eV, with no spin–orbit coupling, zero-point energy, tunnelling or entropy. The periodic cell has 175 sites and one defect, 8.5 Å from its images. Its size is fixed, as are the atoms at its second interface, 12.2 Å away through the CuAl2 and 10.4 Å on the other side. The perfect crystal's cell has 96 sites, and meshes that are about as dense. A learned potential proposed the defect's forms and the hops between them, some of several atoms at once, from 4.5 Å into the CuAl2, where heights are negative, to 1.0 Å beyond the interface. An optimiser of ours then relaxed on r²SCAN's forces the forms that might be lowest, and the forms and saddles of the lowest routes, aiming at 0.03 eV/Å, on 4 k-points and with a Gaussian smearing of 0.25 eV. Those runs had no spin. For some lesser hop it found only a path that stays under the route's top, and no saddle. Each relaxed hop was traced from end to end, in steps that move no atom by more than about 1 Å, so a short one may have no points but its ends and its top. No frequencies were calculated. Each energy is a single point on 22 k-points, with a search for lower electronic states, extrapolated from a smearing of 0.15 eV. There the program solves a few k-points and interpolates to the rest, and the search's trials take a coarser mesh. The other methods are such single points on r²SCAN's deciding structures, on 22 k-points, scaled to their own volume of CuAl2: PBEsol (510 eV, lengths × 1.0011) and RPBE (510 eV, lengths × 1.0199). Lengths, charges and moments are r²SCAN's. A route is a chain of hops that carries the defect on without end, at least partly along the named direction, and its migration barrier is its highest point over that defect's lowest form. Forms with Cu on the other element's site, beside an extra atom of that, were sought too, and a barrier counts from one if it's lowest. Hops to them weren't sought systematically, though any that turned up count, and that atom wasn't followed away. The clean interface has the crystal's composition, and a strongly bound defect may mean that a real one doesn't. Each migration barrier counts from the lowest state in its own cell, so where the interface binds the mover it can have a higher one than the crystal and still carry more.", "known_errors": "In random cases without a gap, a second search, twice as hard and on another potential, changed the easiest direction's value by 0.03 eV on average (2% of the mean value), and by over 0.1 eV in 4 of 32, and the other direction's by 0.02 eV on average (1% of the mean value), and by over 0.1 eV in 3 of 32. In tests, mostly of metals' grain boundaries, a new search in a cell of about twice the area changed the easiest direction's value by 0.15 eV on average (8% of the mean value), and by over 0.1 eV in 7 of 12, and the other direction's by 0.13 eV on average (6% of the mean value), and by over 0.1 eV in 3 of 11. One ordered boundary or interface at 0 K isn't a real one, which is more disordered and has many routes.", "lab_check": "This sort missed its lab check, of activation energies along wires' interfaces. Differences between liners or caps were off by 0.39 eV, or 128% of their measured size. Real liners and caps are often amorphous, and ours are crystals.", "clean_interface": {"method": "r²SCAN", "surface_cells_of_wire_and_partner": [3, 5], "angle_between_their_shortest_lattice_vectors_deg": 15.0, "wire_strain_percent": 0, "partner_principal_strains_percent": [3.5, -0.4], "wire_thickness_A": 12.2, "partner_thickness_A": 10.4, "wire_atoms_in_a_full_layer": 18, "wire_atoms_added_at_the_interface": 0, "wires_outer_layers": [{"atoms": 18, "spacing_from_the_partners_first_layer_A": 1.9}], "pairs_across_the_interface": {"Al-O": {"shortest_A": 1.76, "within_2.24_A": {"pairs_per_nm2": 16.7, "mean_A": 1.89}}, "Al-Si": {"shortest_A": 2.87}, "Cu-O": {"shortest_A": 3.07}, "Cu-Si": {"shortest_A": 4.09}}, "work_of_parting_one_layer_within_the_wire_J_m2": 2.42, "partner": "Every layer of it has distorted, by 0.38 to 1.07 Å.", "found_by": "learned potentials' searches over translations and the number of the wire's formula units, with the lowest forms relaxed in r²SCAN. The orientation and termination were chosen, and the interface was kept sharp."}, "in_the_perfect_crystal": [{"defect": "the Cu interstitial", "searched": {"PET-MAD": {"starts": 88, "forms": 2, "paths": 54}, "r²SCAN": {"forms": 2, "paths": 1}}, "forms": [{"form": "A", "atoms_between_sites": ["Cu"], "Cu_atom_farthest_off_a_site": {"neighbours_A": {"Al": [2.25, 2.27, 2.27, 2.5, 2.5], "Cu": [2.56, 2.56, 2.56, 2.57]}, "next_atom_beyond_those_A": 3.55, "Voronoi_volume_A3": 11.9, "from_the_nearest_Cu_site_A": 2.59}, "host_atoms_well_off_their_sites": 1, "over_the_lowest_form_eV": {"r²SCAN": 0.0}}, {"form": "B", "atoms_between_sites": ["Al", "Al", "Cu", "Cu"], "Cu_atom_farthest_off_a_site": {"neighbours_A": {"Al": [2.26, 2.27, 2.29, 2.5, 2.58], "Cu": [2.49, 2.5, 2.54, 2.64]}, "next_atom_beyond_those_A": 3.76, "Voronoi_volume_A3": 12.2, "from_the_nearest_Cu_site_A": 2.44}, "host_atoms_well_off_their_sites": 2, "over_the_lowest_form_eV": {"r²SCAN": 1.67}}], "main_hops": [{"hop": 1, "between_forms": ["A", "A"], "atoms_that_move_A": [["Cu", 2.97]], "Cu_at_the_top": {"neighbours_A": {"Al": [2.21, 2.25, 2.32, 2.38, 2.76, 2.88], "Cu": [2.52, 2.74]}, "next_atom_beyond_those_A": 3.27, "Voronoi_volume_A3": 13.2}, "top_over_its_two_ends_eV": {"r²SCAN": [0.74, 0.74]}, "top_over_the_lowest_form_eV": {"r²SCAN": 0.74}}], "lowest_route_in_any_direction": {"hops_in_a_repeat": 2, "repeat_A": 4.8, "highest_hop": 1, "migration_barrier_eV": {"r²SCAN": 0.74, "PBEsol": 0.68, "RPBE": 0.6}}}], "at_the_interface": [{"defect": "the Cu interstitial", "searched": {"PET-MAD": {"starts": 357, "forms": 76, "paths": 991}, "r²SCAN": {"forms": 11, "paths": 4, "further_tops_looked_at": 35}}, "forms": [{"form": "A", "atoms_between_sites": ["Cu", "O"], "Cu_atom_farthest_off_a_site": {"height_A": -1.83, "neighbours_A": {"Al": [2.3, 2.37, 2.43, 2.44, 2.5], "Cu": [2.43, 2.59]}, "next_atom_beyond_those_A": 3.3, "Voronoi_volume_A3": 13.9, "from_the_nearest_Cu_site_A": 2.16}, "host_atoms_well_off_their_sites": 1, "over_the_lowest_form_eV": {"r²SCAN": 0.0}}, {"form": "B", "atoms_between_sites": ["Cu", "O"], "Cu_atom_farthest_off_a_site": {"height_A": -2.32, "neighbours_A": {"Al": [2.33, 2.34, 2.38, 2.4, 2.46], "Cu": [2.43, 2.44]}, "next_atom_beyond_those_A": 3.11, "Voronoi_volume_A3": 12.8, "from_the_nearest_Cu_site_A": 2.33}, "host_atoms_well_off_their_sites": 1, "over_the_lowest_form_eV": {"r²SCAN": 0.02}}, {"form": "C", "atoms_between_sites": ["Al", "Cu", "O"], "Cu_atom_farthest_off_a_site": {"height_A": -1.78, "neighbours_A": {"Al": [2.3, 2.38, 2.44, 2.45, 2.51], "Cu": [2.44, 2.63]}, "next_atom_beyond_those_A": 3.22, "Voronoi_volume_A3": 14.2, "from_the_nearest_Cu_site_A": 2.18}, "host_atoms_well_off_their_sites": 1, "over_the_lowest_form_eV": {"r²SCAN": 0.05}}, {"form": "D", "atoms_between_sites": ["Cu", "O"], "Cu_atom_farthest_off_a_site": {"height_A": -1.88, "neighbours_A": {"Al": [2.41, 2.42, 2.45, 2.47, 2.54, 2.59, 2.71], "Cu": [2.43, 2.59], "O": [2.97]}, "next_atom_beyond_those_A": 3.45, "Voronoi_volume_A3": 13.1, "from_the_nearest_Cu_site_A": 2.31}, "host_atoms_well_off_their_sites": 1, "over_the_lowest_form_eV": {"r²SCAN": 0.05}}, {"form": "E", "atoms_between_sites": ["Cu"], "Cu_atom_farthest_off_a_site": {"height_A": -1.77, "neighbours_A": {"Al": [2.38, 2.41, 2.54, 2.55, 2.56, 2.58, 2.66], "Cu": [2.49, 2.7], "O": [2.97]}, "next_atom_beyond_those_A": 3.45, "Voronoi_volume_A3": 13.5, "from_the_nearest_Cu_site_A": 2.4}, "host_atoms_well_off_their_sites": 1, "over_the_lowest_form_eV": {"r²SCAN": 0.1}}, {"form": "F", "atoms_between_sites": ["Cu"], "Cu_atom_farthest_off_a_site": {"height_A": -2.29, "neighbours_A": {"Al": [2.33, 2.33, 2.38, 2.42, 2.47], "Cu": [2.44, 2.45]}, "next_atom_beyond_those_A": 3.16, "Voronoi_volume_A3": 13.0, "from_the_nearest_Cu_site_A": 2.35}, "host_atoms_well_off_their_sites": 1, "over_the_lowest_form_eV": {"r²SCAN": 0.11}}, {"form": "G", "atoms_between_sites": ["Al", "Cu"], "Cu_atom_farthest_off_a_site": {"height_A": -1.75, "neighbours_A": {"Al": [2.38, 2.39, 2.42, 2.53, 2.6, 2.75, 2.81], "Cu": [2.47, 2.75], "O": [2.89]}, "next_atom_beyond_those_A": 3.25, "Voronoi_volume_A3": 13.8, "from_the_nearest_Cu_site_A": 2.47}, "host_atoms_well_off_their_sites": 1, "over_the_lowest_form_eV": {"r²SCAN": 0.22}}, {"form": "H", "atoms_between_sites": ["Al", "Cu", "O"], "Cu_atom_farthest_off_a_site": {"height_A": -1.96, "neighbours_A": {"Al": [2.22, 2.27, 2.34, 2.43, 2.45], "Cu": [2.46, 2.51]}, "next_atom_beyond_those_A": 3.2, "Voronoi_volume_A3": 13.6, "from_the_nearest_Cu_site_A": 2.54}, "host_atoms_well_off_their_sites": 1, "over_the_lowest_form_eV": {"r²SCAN": 0.51}}, {"form": "I", "atoms_between_sites": ["Al", "Cu", "O"], "Cu_atom_farthest_off_a_site": {"height_A": -3.68, "neighbours_A": {"Al": [2.32, 2.34, 2.36, 2.38, 2.86], "Cu": [2.59, 2.62, 2.7, 2.73]}, "next_atom_beyond_those_A": 3.21, "Voronoi_volume_A3": 13.9, "from_the_nearest_Cu_site_A": 2.58}, "host_atoms_well_off_their_sites": 1, "over_the_lowest_form_eV": {"r²SCAN": 0.52}}, {"form": "J", "atoms_between_sites": ["Cu", "O"], "Cu_atom_farthest_off_a_site": {"height_A": -1.86, "neighbours_A": {"Al": [2.28, 2.3, 2.39, 2.44], "Cu": [2.53]}, "next_atom_beyond_those_A": 2.82, "Voronoi_volume_A3": 13.8, "from_the_nearest_Cu_site_A": 2.44}, "host_atoms_well_off_their_sites": 1, "over_the_lowest_form_eV": {"r²SCAN": 0.72}}], "main_hops": [{"hop": 1, "between_forms": ["A", "H"], "atoms_that_move_A": [["Cu", 2.23], ["O", 0.92], ["Al", 0.83]], "Cu_at_the_top": {"height_A": -1.88, "neighbours_A": {"Al": [2.23, 2.24, 2.26, 2.48, 2.65, 2.74], "Cu": [2.58]}, "next_atom_beyond_those_A": 2.87, "Voronoi_volume_A3": 13.3}, "top_over_its_two_ends_eV": {"r²SCAN": [0.71, 0.2]}, "top_over_the_lowest_form_eV": {"r²SCAN": 0.71}}, {"hop": 2, "between_forms": ["D", "A"], "atoms_that_move_A": [["Cu", 2.65], ["Cu", 2.41], ["O", 1.06]], "Cu_at_the_top": {"height_A": -2.25, "neighbours_A": {"Al": [2.32, 2.37, 2.38, 2.52], "Cu": [2.41, 2.56]}, "next_atom_beyond_those_A": 2.93, "Voronoi_volume_A3": 14.8}, "top_over_its_two_ends_eV": {"r²SCAN": [0.83, 0.88]}, "top_over_the_lowest_form_eV": {"r²SCAN": 0.88}}, {"hop": 3, "between_forms": ["I", "D"], "atoms_that_move_A": [["Cu", 2.7], ["Cu", 2.42], ["Al", 0.82]], "Cu_at_the_top": {"height_A": -2.47, "neighbours_A": {"Al": [2.33, 2.34, 2.36, 2.47, 2.71], "Cu": [2.43, 2.5, 2.82]}, "next_atom_beyond_those_A": 3.13, "Voronoi_volume_A3": 13.7}, "top_over_its_two_ends_eV": {"r²SCAN": [0.45, 0.92]}, "top_over_the_lowest_form_eV": {"r²SCAN": 0.97}}, {"hop": 4, "between_forms": ["J", "H"], "atoms_that_move_A": [["Cu", 3.38]], "Cu_at_the_top": {"height_A": -1.57, "neighbours_A": {"Al": [2.27, 2.29, 2.46, 2.61], "Cu": [2.32, 2.5]}, "next_atom_beyond_those_A": 2.92, "Voronoi_volume_A3": 14.4}, "top_over_its_two_ends_eV": {"r²SCAN": [0.4, 0.61]}, "top_over_the_lowest_form_eV": {"r²SCAN": 1.12}}], "lowest_route_along_[010]": {"hops_in_a_repeat": 5, "repeat_A": {"[010]": 6.0, "[-100]": 6.0}, "highest_hop": 4, "migration_barrier_eV": {"r²SCAN": 1.12, "PBEsol": 0.87, "RPBE": 1.01}}, "lowest_route_along_[-100]": {"hops_in_a_repeat": 5, "repeat_A": {"[010]": 6.0, "[-100]": 6.0}, "highest_hop": 4, "migration_barrier_eV": {"r²SCAN": 1.12, "PBEsol": 0.87, "RPBE": 1.01}}}], "result": {"in the perfect crystal": {"migration_barrier_eV": {"r²SCAN": 0.74, "PBEsol": 0.68, "RPBE": 0.6}}, "along [010]": {"migration_barrier_eV": {"r²SCAN": 1.12, "PBEsol": 0.87, "RPBE": 1.01}}, "along [-100]": {"migration_barrier_eV": {"r²SCAN": 1.12, "PBEsol": 0.87, "RPBE": 1.01}}, "easiest_direction_less_the_perfect_crystal_eV": {"r²SCAN": 0.37, "PBEsol": 0.2, "RPBE": 0.41}, "with_the_segregation_energy_counted": {"about": "That difference plus the segregation energy is the change in the activation energy of the flux that this defect carries, while it's dilute and in equilibrium with the perfect crystal. A strongly bound one soon fills its sites, and then gains less. Another defect may carry more."}, "log10_rates": {"about": "The common logarithm of (kT/h) exp(−E/kT), per second, with that migration barrier as E. The prefactor is assumed, and entropies and correlation are left out, so it may be off by a few powers of ten. It's for a defect that is already there.", "at_100_C": {"easiest direction": {"r²SCAN": -2.2, "PBEsol": 1.1, "RPBE": -0.8, "spread": 3.3}, "perfect crystal": {"r²SCAN": 2.9, "PBEsol": 3.7, "RPBE": 4.8, "spread": 1.9}}, "at_400_C": {"easiest direction": {"r²SCAN": 4.8, "PBEsol": 6.6, "RPBE": 5.6, "spread": 1.8}, "perfect crystal": {"r²SCAN": 7.6, "PBEsol": 8.1, "RPBE": 8.7, "spread": 1.1}}}}, "structures": {"of": "the Cu interstitial, at the interface, relaxed in r²SCAN", "cell_A": [[6.0007, 6.0007, 0.0], [-12.0015, 6.0007, 0.0], [0.117, 0.6609, 22.6178]], "interface_at_z_A": 11.31, "symbols": "Al Al Al Al Al Al Al Al Al Al Al Al Si Si Si Si Si O O O O O O O O O O Cu Cu Cu Cu Cu Cu Al Al Al Al Al Al Al Al Al Al Al Al Al Al Al Al Al Al Al Al Al Al Al Al Al Al Al Al Al Al Al Al Al Al Al Al Al Al Al Al Al Al Al Al Al Al Al Al O O O O O O O O O O Si Si Si Si Si O O O O O O O O O O Si Si Si Si Si O O O O O O O O O O Si Si Si Si Si O O O O O O O O O O Si Si Si Si Si O O O O O O O O O O Cu Cu Cu Cu Cu Cu Cu Cu Cu Cu Cu Cu Cu Cu Cu Cu Cu Cu Cu Cu Cu Cu Cu Cu Cu", "lowest_form_A": [[-5.55, 5.51, 0.09], [-1.92, 8.59, 21.19], [-2.03, 5.48, 22.26], [-4.16, 9.25, 1.24], [-5.25, 11.64, 22.08], [-7.88, 6.96, 1.01], [-7.92, 4.22, 0.27], [0.62, 3.66, 0.05], [-0.19, 6.17, 0.82], [4.25, 6.04, 0.82], [3.24, 3.54, 0.2], [-3.19, 2.9, 22.27], [-8.95, 5.58, 20.03], [0.97, 8.28, 19.82], [-7.19, 10.13, 20.23], [-3.84, 6.82, 20.08], [-0.74, 3.49, 20.2], [-2.27, 10.51, 21.09], [2.0, 7.92, 21.02], [-5.87, 10.19, 21.18], [-2.44, 6.66, 20.94], [0.51, 3.32, 21.2], [-0.46, 8.73, 20.32], [-8.46, 9.69, 21.11], [-5.09, 6.61, 21.02], [-2.03, 3.93, 21.16], [-10.15, 6.34, 20.8], [-5.81, 2.96, 0.87], [-3.74, 4.12, 1.24], [-5.97, 8.11, 0.37], [-9.64, 8.01, 22.04], [0.27, 1.27, 0.82], [2.13, 6.31, 22.44], [-3.0, 8.55, 3.32], [-5.2, 4.74, 3.06], [-0.19, 7.67, 3.11], [-8.04, 5.69, 3.26], [2.78, 2.83, 3.19], [-5.01, 10.51, 3.36], [-6.11, 7.66, 3.06], [3.83, 5.63, 3.33], [-3.17, 2.82, 3.26], [0.87, 4.76, 2.98], [-0.24, 1.62, 3.17], [-2.21, 5.63, 2.85], [-6.13, 5.72, 5.47], [-2.03, 7.53, 5.54], [-3.1, 4.65, 5.45], [-5.07, 8.67, 5.52], [-6.17, 11.74, 5.52], [-8.08, 7.61, 5.46], [-3.16, 10.58, 5.47], [0.97, 2.69, 5.48], [-0.1, 5.69, 5.46], [-2.05, 1.64, 5.51], [2.83, 4.61, 5.61], [-5.02, 2.75, 5.47], [-3.16, 8.71, 7.83], [-5.03, 4.62, 7.81], [-0.15, 7.53, 7.72], [-7.93, 5.72, 7.66], [-9.12, 8.56, 7.9], [-5.1, 10.58, 7.81], [-6.06, 7.68, 7.92], [4.1, 5.79, 7.91], [-3.08, 2.78, 7.83], [0.92, 4.63, 7.86], [0.02, 1.63, 8.03], [-2.13, 5.65, 7.91], [-5.9, 5.43, 10.22], [-1.89, 7.56, 9.96], [-1.64, 5.21, 10.91], [-5.49, 8.14, 10.88], [-5.4, 11.03, 10.54], [-7.88, 7.37, 10.02], [-8.44, 4.76, 10.3], [-10.39, 7.69, 10.96], [0.68, 3.96, 10.56], [-2.32, 2.49, 10.59], [3.04, 5.88, 11.21], [0.72, 8.66, 10.12], [-2.28, 10.18, 11.96], [2.29, 5.75, 12.74], [-6.26, 7.72, 12.45], [-2.7, 3.94, 11.82], [-11.35, 6.39, 11.88], [-5.24, 4.01, 11.41], [4.23, 7.18, 11.79], [-4.75, 9.67, 11.64], [-0.12, 4.98, 11.93], [-8.74, 7.62, 11.7], [-4.14, 4.16, 12.61], [-0.58, 0.8, 12.87], [-3.54, 9.65, 12.78], [0.8, 5.51, 13.19], [-7.76, 7.81, 12.99], [-3.88, 10.67, 13.99], [0.15, 6.88, 13.78], [-8.14, 9.24, 13.65], [-4.26, 5.64, 13.21], [-0.24, 2.09, 13.75], [-4.32, 3.03, 13.74], [5.11, 5.53, 13.77], [-3.4, 8.14, 13.33], [0.87, 4.38, 14.33], [-8.11, 6.69, 14.09], [-8.93, 5.59, 14.92], [0.95, 7.95, 14.71], [-7.46, 10.3, 14.66], [-3.83, 6.85, 14.2], [-0.04, 3.2, 14.91], [-7.85, 4.64, 15.63], [2.06, 7.15, 15.56], [-6.27, 9.54, 15.46], [-2.54, 6.3, 15.01], [0.69, 2.53, 16.17], [-0.1, 8.68, 15.68], [3.49, 4.88, 15.7], [-5.01, 7.21, 15.24], [-1.45, 3.86, 15.3], [-9.92, 6.29, 15.98], [-0.94, 9.73, 16.57], [2.69, 6.01, 16.52], [-5.69, 8.26, 16.26], [-2.06, 5.16, 16.05], [-10.54, 7.37, 16.99], [-1.95, 8.93, 17.56], [1.54, 5.19, 17.32], [-6.88, 7.48, 17.05], [-3.36, 4.53, 16.77], [-11.64, 6.64, 17.9], [-5.92, 4.67, 17.4], [3.73, 6.8, 17.47], [-4.57, 8.8, 17.3], [-0.98, 5.88, 17.0], [-9.34, 8.04, 17.85], [-4.42, 4.66, 17.98], [4.9, 6.8, 18.58], [-3.37, 9.23, 18.26], [0.21, 5.7, 18.1], [-7.81, 7.8, 18.34], [-3.48, 10.76, 18.73], [0.7, 7.06, 18.78], [-7.1, 9.1, 18.97], [-4.02, 6.07, 18.68], [-1.16, 2.19, 19.38], [-4.25, 3.45, 19.0], [4.62, 5.62, 19.62], [-3.44, 8.4, 19.7], [-0.38, 4.68, 19.17], [-7.84, 6.62, 19.45], [-4.17, 6.73, 1.74], [-2.0, 7.81, 1.08], [-9.86, 5.68, 1.4], [-7.13, 9.7, 1.92], [1.95, 7.02, 1.82], [-1.13, 3.56, 1.75], [-7.07, 3.68, 4.21], [-4.12, 6.63, 4.29], [-7.1, 9.64, 4.36], [-10.14, 6.69, 4.14], [-1.07, 3.71, 4.25], [1.86, 6.71, 4.3], [-4.1, 6.65, 6.72], [-1.09, 9.63, 6.57], [-10.1, 6.62, 6.65], [-7.12, 9.64, 6.77], [1.95, 6.68, 6.78], [-1.06, 3.67, 6.65], [-1.05, 9.59, 8.89], [-4.12, 6.76, 9.23], [-6.97, 9.61, 9.29], [-9.92, 6.33, 9.06], [-1.1, 3.7, 9.02], [2.1, 6.9, 9.26], [-9.26, 10.4, 9.48]], "top_of_the_easiest_route_A": [[-5.55, 5.51, 0.09], [-1.92, 8.59, 21.19], [-2.03, 5.48, 22.26], [-4.16, 9.25, 1.24], [-5.25, 11.64, 22.08], [-7.88, 6.96, 1.01], [-7.92, 4.22, 0.27], [0.62, 3.66, 0.05], [-0.19, 6.17, 0.82], [4.25, 6.04, 0.82], [3.24, 3.54, 0.2], [-3.19, 2.9, 22.27], [-8.95, 5.58, 20.03], [0.97, 8.28, 19.82], [-7.19, 10.13, 20.23], [-3.84, 6.82, 20.08], [-0.74, 3.49, 20.2], [-2.27, 10.51, 21.09], [2.0, 7.92, 21.02], [-5.87, 10.19, 21.18], [-2.44, 6.66, 20.94], [0.51, 3.32, 21.2], [-0.46, 8.73, 20.32], [-8.46, 9.69, 21.11], [-5.09, 6.61, 21.02], [-2.03, 3.93, 21.16], [-10.15, 6.34, 20.8], [-5.81, 2.96, 0.87], [-3.74, 4.12, 1.24], [-5.97, 8.11, 0.37], [-9.64, 8.01, 22.04], [0.27, 1.27, 0.82], [2.13, 6.31, 22.44], [-3.01, 8.56, 3.33], [-5.22, 4.76, 3.09], [-0.24, 7.72, 3.12], [-8.1, 5.75, 3.29], [2.76, 2.83, 3.19], [-5.05, 10.49, 3.37], [-6.15, 7.69, 3.1], [3.75, 5.62, 3.33], [-3.23, 2.84, 3.25], [0.84, 4.77, 2.97], [-0.32, 1.63, 3.14], [-2.24, 5.66, 2.84], [-6.2, 5.78, 5.49], [-2.11, 7.61, 5.58], [-3.17, 4.7, 5.44], [-5.15, 8.72, 5.6], [-6.23, 11.74, 5.49], [-8.18, 7.66, 5.52], [-3.23, 10.63, 5.5], [0.93, 2.76, 5.38], [-0.2, 5.76, 5.43], [-2.15, 1.68, 5.45], [2.74, 4.63, 5.65], [-5.09, 2.8, 5.48], [-3.24, 8.75, 7.89], [-5.11, 4.68, 7.85], [-0.24, 7.58, 7.74], [-8.01, 5.81, 7.71], [-9.31, 8.7, 8.04], [-5.18, 10.62, 7.86], [-6.12, 7.78, 8.03], [3.8, 5.71, 7.99], [-3.2, 2.84, 7.76], [0.85, 4.76, 7.94], [-0.29, 1.6, 7.49], [-2.2, 5.68, 7.93], [-5.98, 5.42, 10.28], [-1.96, 7.57, 9.99], [-1.74, 5.15, 10.82], [-5.52, 8.11, 10.92], [-5.54, 11.09, 10.64], [-7.94, 7.4, 10.04], [-8.57, 4.79, 10.28], [-10.36, 7.6, 11.29], [0.85, 4.04, 10.55], [-2.42, 2.35, 10.59], [3.46, 5.54, 10.72], [0.6, 8.63, 10.21], [-2.37, 10.23, 11.94], [2.13, 5.04, 11.85], [-6.2, 7.66, 12.52], [-2.77, 3.87, 11.74], [-11.39, 6.33, 12.14], [-5.32, 3.99, 11.5], [4.07, 6.99, 11.86], [-4.84, 9.68, 11.66], [-0.28, 4.88, 11.86], [-8.7, 7.61, 11.82], [-4.14, 4.15, 12.61], [-0.73, 0.78, 12.97], [-3.6, 9.67, 12.77], [0.9, 5.35, 12.88], [-7.68, 7.77, 13.09], [-3.9, 10.66, 14.01], [0.6, 6.83, 13.45], [-8.04, 9.21, 13.74], [-4.19, 5.65, 13.18], [-0.43, 2.16, 13.72], [-4.22, 3.09, 13.82], [4.98, 5.6, 14.0], [-3.4, 8.15, 13.31], [1.04, 4.31, 14.11], [-8.06, 6.64, 14.17], [-8.88, 5.5, 14.95], [1.09, 7.86, 14.62], [-7.43, 10.25, 14.79], [-3.8, 6.86, 14.19], [0.07, 3.23, 14.83], [-7.8, 4.47, 15.52], [2.15, 7.04, 15.5], [-6.2, 9.54, 15.54], [-2.49, 6.34, 15.0], [0.88, 2.47, 15.98], [-0.09, 8.47, 15.56], [3.48, 4.71, 15.87], [-4.97, 7.19, 15.24], [-1.22, 4.01, 15.35], [-9.81, 6.17, 16.07], [-0.86, 9.58, 16.46], [2.7, 5.93, 16.56], [-5.63, 8.22, 16.3], [-1.99, 5.24, 16.07], [-10.47, 7.35, 16.94], [-1.87, 8.89, 17.55], [1.48, 5.18, 17.3], [-6.81, 7.44, 17.08], [-3.24, 4.53, 16.79], [-11.65, 6.71, 17.84], [-5.81, 4.54, 17.22], [3.71, 6.76, 17.49], [-4.48, 8.75, 17.3], [-1.0, 6.01, 17.07], [-9.3, 8.04, 17.83], [-4.37, 4.64, 17.94], [4.91, 6.81, 18.57], [-3.29, 9.21, 18.25], [0.19, 5.72, 18.12], [-7.78, 7.79, 18.35], [-3.44, 10.74, 18.72], [0.74, 7.05, 18.81], [-7.08, 9.1, 18.98], [-4.06, 6.05, 18.68], [-1.16, 2.19, 19.38], [-4.25, 3.44, 18.99], [4.67, 5.61, 19.61], [-3.4, 8.39, 19.69], [-0.41, 4.67, 19.16], [-7.84, 6.62, 19.47], [-4.21, 6.75, 1.76], [-2.01, 7.8, 1.09], [-9.88, 5.69, 1.41], [-7.16, 9.7, 1.95], [1.92, 7.02, 1.82], [-1.16, 3.6, 1.73], [-7.12, 3.73, 4.24], [-4.18, 6.68, 4.32], [-7.17, 9.67, 4.42], [-10.21, 6.7, 4.13], [-1.14, 3.75, 4.2], [1.79, 6.74, 4.29], [-4.18, 6.7, 6.76], [-1.16, 9.71, 6.61], [-10.17, 6.67, 6.68], [-7.23, 9.69, 6.86], [1.84, 6.74, 6.74], [-1.13, 3.75, 6.59], [-1.11, 9.62, 8.93], [-4.19, 6.77, 9.27], [-7.21, 9.75, 9.43], [-10.06, 6.41, 9.16], [-1.19, 3.71, 8.97], [2.01, 6.94, 9.24], [-6.0, 13.88, 9.74]]}, "run_times": ["search for forms and paths on the learned potential PET-MAD (176 atoms): 13,027 s on 16 vCPUs (AMD EPYC).", "r²SCAN relaxations of forms, paths and saddles in the DFT code, 36 runs (97 to 176 atoms): 91 to 4,811 s each on 8 vCPUs (AMD EPYC, Intel Xeon).", "search for forms and paths on the learned potential PET-MAD, 15 runs (97 to 176 atoms): 2 to 1,369 s each on 8 vCPUs (AMD EPYC, Intel Xeon).", "r²SCAN single point, with a search for lower electronic states, in the DFT code, 15 runs (175 to 176 atoms): 32 to 37 s each on one H200.", "PBEsol stresses of the perfect crystal, for its lattice, in the DFT code (6 atoms): 51 s on 16 vCPUs (AMD EPYC).", "PBEsol single point, with a search for lower electronic states, in the DFT code, 4 runs (175 to 176 atoms): 20 to 23 s each on one H200.", "RPBE stresses of the perfect crystal, for its lattice, in the DFT code (6 atoms): 49 s on 16 vCPUs (AMD EPYC).", "RPBE single point, with a search for lower electronic states, in the DFT code, 4 runs (175 to 176 atoms): 21 to 29 s each on one H200.", "r²SCAN single point, with a search for lower electronic states, in the DFT code, 4 runs (96 to 97 atoms): 376 to 567 s each on 8 vCPUs (AMD EPYC).", "PBEsol single point, with a search for lower electronic states, in the DFT code, 3 runs (96 to 97 atoms): 205 to 347 s each on 8 vCPUs (AMD EPYC, Intel Xeon).", "RPBE single point, with a search for lower electronic states, in the DFT code, 3 runs (96 to 97 atoms): 232 to 378 s each on 8 vCPUs (AMD EPYC, Intel Xeon)."]}